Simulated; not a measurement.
{"material": "P-3m1 GeSb₄Te₇(0001) on Pnma YScO₃(110)", "family": "junctions of semiconductors and insulators", "design": {"substrate": "YScO3", "film": "GeSb4Te7", "fit": 1}, "method": "Our DFT code. r²SCAN+rVV10 with PAW at 480 eV and a dipole correction, on two stoichiometric slabs that meet at one interface, in vacuum. A metal's slab is about 12 Å thick, and another's about 18 to 22 Å, or less in the densest crystals. The learned potential PET-MAD, with D3, thins the strained film, relaxes each slab's far face, and searches the placings of a few stored endings. It moves a magnetic metal, and some other magnets, only as a whole, and those thin as a usual metal does. For up to three pairs of endings, DFT then relaxes up to 6 Å on each side of the interface, with the rest of the film rigid, and the same atoms of each slab alone. The values are those of the pair with the highest work of separation less the cost of its two cuts, which is the potential's less what the bare slabs gain in DFT. Band edges are the unstrained bulk crystals' in HSE06, plus spin–orbit shifts from r²SCAN in VASP where an element is as heavy as Cu (in a magnet, only with Se, Br, Te or I). They are lined up by the atoms' potentials in each slab's middle, and followed to the interface along any field there. Where a metal's carriers enter r²SCAN's own bands, they are read just behind the relaxed atoms. The crystals were relaxed once beforehand in VASP's r²SCAN+rVV10, and PET-MAD ranked their faces.", "check_against_measurements": {"summary": "The valence offsets were compared with published measurements on 103 pairs, whatever face was measured, and the conduction offsets on 40, many of them derived from measured gaps. They were 0.91 and 0.93 eV off (root mean square). Half of the valence offsets were within 0.38 eV, but 19 missed by over 1 eV, and the worst by 3.9 eV. Sorted afterwards, those with a face that is said to be made neutral by a partly filled plane, or with a warning of a field, did no better than predicting no change, and those with a gap of over 6 eV were about 1.2 eV off. The work and the dipole are unchecked. About a fifth of the library was added after this comparison: most of its magnets, ordered alloys and semimetals, every crystal of over 24 atoms, and those with Pr, Nd or a noble gas.", "properties": {"valence offset": {"bar": "missed, with a mean error in a change of 0.92 eV, against a bar of 0.35 and 1.76 for predicting no change", "least_change_taken_as_resolved": "0.95 eV"}, "conduction offset": {"bar": "missed, with a mean error in a change of 0.70 eV, against a bar of 0.35 and 1.42 for predicting no change", "least_change_taken_as_resolved": "0.95 eV"}}}, "no_result": "The band edges of bulk GeSb₄Te₇ couldn't be calculated, so no DFT was run on the interface. The electrons did not reach self-consistency.", "run_times": ["r²SCAN+rVV10 potentials and edges of a bulk crystal in our DFT code, 2 runs (12 to 20 atoms): 13 to 17 s each on 16 vCPUs (AMD EPYC).", "HSE06 band edges of a bulk crystal in our DFT code (20 atoms): 14 s on 60 vCPUs (AMD EPYC).", "HSE06 band edges of a bulk crystal in our DFT code (12 atoms): 36 s on 16 vCPUs (AMD EPYC).", "structure search with the learned potential PET-MAD and D3 (244 atoms): 1,099 s on 16 vCPUs (AMD EPYC)."]}